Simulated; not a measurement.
{"formula": "CeCu6O8Br", "space_group": "Fm-3m", "property": "magnetic ordering temperature, exchange couplings and magnons", "method": {"name": "r²SCAN linear response, with a classical Monte Carlo", "program": "The DFT code and UppASD 6.0.2"}, "notes": ["These values belong to the calculated collinear order, which may well not be the real one, and another order would have others.", "The spins are turned slightly, with all the electrons free to relax, and the energy is mapped on E = −Σ J e·e over pairs of unit vectors, so a positive J favours parallel spins.", "The model leaves out anisotropy, which can hold a collinear order against a small gain.", "The Curie–Weiss temperature is much rougher than an ordering temperature, and can have the wrong sign where couplings compete.", "A coupling's neighbours are the number of such pairs that an atom of its first site has, on average.", "The remaining notes are on the crystal's structure and ground state.", "r²SCAN leaves the 4f electron of trivalent Ce at the Fermi level, which can make an insulator a metal. A partly filled 4f shell has several states in r²SCAN, and a calculation can end in one that is up to 0.1 eV per atom above the lowest.", "Without a U, r²SCAN can turn an insulating oxide or halide with moments into a metal.", "r²SCAN can give a metal moments that are too large, or that the real one lacks, and can choose the wrong order."], "caution": "Some of these results are doubtful; see the notes after them.", "structure": {"cell": {"a": 9.283}, "sites": [["Ce", "4a", 0, 0, 0], ["Cu", "24d", 0, 0.25, 0.25], ["O", "32f", 0.1448, 0.1448, 0.1448], ["Br", "4b", 0.5, 0.5, 0.5]], "relaxed_in": "r²SCAN", "starting_structure": "a guess, made by putting other elements into another crystal's structure, and relaxing or resizing it with learned potentials"}, "values": {"curie_temperature_K": null, "mean_field_temperature_K": null, "curie_weiss_temperature_K": -104, "model_keeps_the_order": false, "magnon_bandwidth_meV": null, "mean_spins_with_what_they_induce_μB": {"Cu": 0.67}, "chief_couplings": [{"pair": "Cu–Cu", "distance_Å": 3.28, "neighbours": 5.33, "spins": "opposed", "J_meV": -6.06}, {"pair": "Cu–Cu", "distance_Å": 3.28, "neighbours": 2.67, "spins": "parallel", "J_meV": 5.27}, {"pair": "Cu–Cu", "distance_Å": 4.64, "neighbours": 6, "spins": "parallel", "J_meV": {"from": -5.25, "to": 0.77}}, {"pair": "Cu–Cu", "distance_Å": 5.68, "neighbours": 2.67, "spins": "parallel", "J_meV": -2.47}, {"pair": "Cu–Cu", "distance_Å": 5.68, "neighbours": 8, "spins": "67% opposed", "J_meV": -0.51}, {"pair": "Cu–Cu", "distance_Å": 5.68, "neighbours": 5.33, "spins": "opposed", "J_meV": 0.18}, {"pair": "Cu–Cu", "distance_Å": 6.56, "neighbours": 2, "spins": "parallel", "J_meV": 1.98}, {"pair": "Cu–Cu", "distance_Å": 6.56, "neighbours": 9.33, "spins": "parallel", "J_meV": 0.65}, {"pair": "Cu–Cu", "distance_Å": 6.56, "neighbours": 0.667, "spins": "parallel", "J_meV": -0.22}, {"pair": "Cu–Cu", "distance_Å": 7.34, "neighbours": 5.33, "spins": "opposed", "J_meV": -0.25}, {"pair": "Cu–Cu", "distance_Å": 7.34, "neighbours": 5.33, "spins": "opposed", "J_meV": -0.08}, {"pair": "Cu–Cu", "distance_Å": 7.34, "neighbours": 5.33, "spins": "parallel", "J_meV": 0.03}]}, "ground_state": {"method": "r²SCAN", "program": "dft", "energy_above_hull_meV_per_atom": 0, "magnetic_order": "ferrimagnetic"}, "notes_on_the_results": {"notes": ["An oxide or a halide without a gap is often a false metal, whose couplings can be far from the real crystal's.", "In this calculation it is a metal.", "All of one atom's couplings add up to: Cu +43.8 meV. In such a sum each counts as positive where it favours this order. The model fades them out between 12 and 24 Å, and each sum is of the faded ones, though the chief couplings are given whole. Pairs that the crystal's symmetry relates have different couplings in this order, which no Heisenberg model on a rigid lattice would give. The couplings are therefore averaged for all but the magnons, and then add up to: Cu +14.0 meV. In the model, parallel spins lie 21 meV per spin above this order, with the structure held.", "Cooled in UppASD, the model ends in a spiral or canted state, 2.6 meV per spin below this order. That gain is 26.9% of the cooled state's energy. In that state the Cu–Cu pairs at 3.28 Å that are parallel in this order have a mean cosine of −0.50, and the Cu–Cu pairs at 3.28 Å that are opposed in this order have a mean cosine of −0.50.", "In a classical Monte Carlo (UppASD) the cooled state orders at 57 K, against 74 K in mean field. Since that state isn't the collinear order that was calculated, neither of its temperatures is given as a value. Couplings from small turns may not hold so far from the calculated order, so they suggest only that turning some spins would lower it. Moments this small change their size as they turn, which the model leaves out, so the temperatures may be wrong by a factor of two or more. In a ferrimagnet the Curie–Weiss temperature describes only the susceptibility far above the transition, and says little about the transition itself.", "The response is on a k-mesh of 432 points, with a smearing of 0.1 eV.", "A metal's distant couplings converge slowly. In our test on 142 metals of up to 16 atoms, by the force theorem, a k-mesh 1.5 times as fine, with the couplings faded out by 36 Å, changed the mean-field temperature by a median 1%. It changed those stiffnesses and magnon speeds that we would give as values by a median 3%, and one in ten by over 14%, and it reversed the order's stability against small turns in 9 of the metals."]}, "run_times": {"this_property": ["r²SCAN single point (16 atoms, 75 k-points, spin-polarised, light settings): 7 s on 4 vCPUs (Intel Xeon).", "r²SCAN single point with exchange couplings (16 atoms, 432 k-points, spin-polarised): 19 min on 8 vCPUs (Intel Xeon).", "UppASD, classical Heisenberg Monte Carlo temperature scan with the model's ground state and spin waves (6 spins and 5,214 couplings per cell, supercells of some thousands of spins): 11 min on 2 vCPUs (AMD EPYC).", "Together these used 2.9 vCPU-hours."]}}